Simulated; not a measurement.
{"material": "Pm-3m TiTc(100) on R-3m KPrTe₂(10-14)", "family": "metals on semiconductors and insulators", "design": {"substrate": "KPrTe2", "film": "TiTc", "fit": 1}, "method": "One abrupt interface between two stoichiometric slabs in vacuum, at 0 K, with the film strained to the substrate. Indices are on the axes of each space group's standard setting. Each crystal was relaxed beforehand in r²SCAN+rVV10 in VASP. The learned potential PET-MAD ranked its faces and endings, and with D3 chose the arrangement, and but for magnetic metals and some other magnets set the film's thinning and inner displacements and each slab's far face, which DFT holds as they are. r²SCAN+rVV10 in our DFT code (PAW, 480 eV, dipole correction) relaxed up to 6 Å on each side of the interface, and the same atoms of each slab alone, for up to three pairs of endings. The values are those of the pair with the highest work of separation less the cost of its two cuts, which is the potential's less what the bare slabs gain in DFT. Band edges are those of the unstrained bulk crystals in HSE06, plus any spin–orbit shift from r²SCAN in VASP, lined up by the atoms' potentials in each slab's middle, and followed to the interface along any field there.", "check_against_measurements": {"summary": "The barriers were compared with published measurements on 249 pairs, whatever face was measured and with a pair's two barriers related by its measured gap, and were 0.45 eV off for electrons and 0.53 for holes (root mean square), with the largest misses on wide gaps. Their differences between two substrates under one metal beat predicting none, though for electrons only narrowly without the gaps of over 5 eV, but those between two metals on one substrate didn't: they were 0.44 eV off against 0.38, though 70% of those measured at 0.2 eV or more had the right sign. The works were compared with those of 62 pairs, mostly from liquid drops on ceramics or glass and then raised by 28% (the median by which the solid metals' calculated surface energies exceed their liquids' measured surface tensions), and were 0.76 J/m² too high on average, most of all on nitrides, SiC and diamond, and their differences were worse than predicting none (1.04 against 0.54 J/m²). The dipole is unchecked. Where two metals' barriers were calculated to differ by 0.65 eV or more, the measured difference was typically a third of that, so a ranking of metals is the calculation's, and may not hold in real contacts. The 25 electron barriers that were calculated at 0.6 eV or less, with 1.5 eV or more for holes, were 0.5 eV too low on average. About a fifth of the library was added after this comparison: most of its magnets, ordered alloys and semimetals, every crystal of over 24 atoms, and those with Pr, Nd or a noble gas. Eleven electron barriers with those metals, seven of them Cr's, were then 0.77 eV off, or 0.43 without Cr on BN, which was 2.2 eV too low. Three more were stopped unfinished.", "properties": {"electron barrier": {"bar": "missed, with an error in a change of substrate of 0.63 eV, against a bar of 0.40 and 1.31 for predicting no change", "least_change_taken_as_resolved": "0.65 eV"}, "hole barrier": {"bar": "missed, with an error in a change of substrate of 0.80 eV, against a bar of 0.40 and 1.71 for predicting no change", "least_change_taken_as_resolved": "0.8 eV"}}, "failed": {"a barrier's change between two metals on one substrate": "an error of 0.44 eV, against a bar of 0.40 and 0.38 for predicting no change", "work of separation": "an error in a change of 1.04 J/m², against a bar of 0.45 and 0.54 for predicting no change"}}, "known_limit": "Against measurements of liquid metals on crystals with a gap, this method's works of separation did worse than predicting no change. They are those of ideal, clean faces, and can be many times the measured ones, above all on diamond, SiC and nitrides.", "warnings": ["The 4f electrons of Pr are held in the core, as for a trivalent atom, by pslibrary's PAW files with an added f projector that was set by agreement with VASP.", "In real KPrTe₂, 4f levels can lie inside this gap, which may then be narrower, and neither code has them.", "Nothing tests how far the two crystals would react in time, or whether this interface could be grown. Other faces, endings or oxygen contents can give very different values."], "substrate": {"formula": "KPrTe2", "space_group": "R-3m", "lattice_lengths_A": [4.626, 4.626, 24.361], "face": "(10-14)", "cells_in_the_ending": 1, "outer_planes_before_relaxing": "KPrTe₂, KPrTe₂ at 3.5 Å", "on_the_relaxed_bare_face": "each element's outermost atom lies at a depth of 0.0 Å for Te, 0.1 Å for K and 0.4 Å for Pr", "hse06_gap_eV": 1.6, "r2scan_rvv10_gap_without_spin_orbit_coupling_eV": 1.53, "spin_orbit_coupling_included": true, "bare_ionisation_energy_eV": 4.71, "bare_electron_affinity_eV": 3.11}, "film": {"formula": "TiTc", "space_group": "Pm-3m", "lattice_lengths_A": [3.088, 3.088, 3.088], "face": "(100)", "cells_in_the_ending": 1, "outer_planes_before_relaxing": "Tc, Ti at 1.5 Å", "on_the_relaxed_bare_face": "each element's outermost atom lies at a depth of 0.0 Å for Tc and 1.4 Å for Ti", "note": "The lattice lengths are the unstrained crystal's, and the bare levels the strained film's.", "bare_work_function_eV": 4.11}, "fit": "9 cells of TiTc(100) on 2 of KPrTe₂(10-14), with [001] along [1-210], in 89.9 Å² and 128 atoms; the film is strained by +4.9% and −0.1% in the plane and −1.4% along its normal", "values": {"electron_barrier_eV": 0.54, "hole_barrier_eV": 1.06, "work_of_separation_J_per_m2": 1.66, "shortest_distance_across_A": 2.7, "interface_dipole_eV": 0.46}, "standard_errors": {}, "definitions": {"electron_barrier_eV": "The substrate's conduction edge less the Fermi level.", "hole_barrier_eV": "The Fermi level less the substrate's valence edge.", "work_of_separation_J_per_m2": "The energy to part the interface into two relaxed slabs, with the film still strained.", "shortest_distance_across_A": "The shortest distance between an atom of the substrate and one of the film.", "interface_dipole_eV": "How far joining raises the film's levels against the substrate's, from where a common vacuum level puts them."}, "search": ["the learned potential PET-MAD, with D3's dispersion, relaxed 32 placings of 2 pairs of endings, and has a work of separation of 1.49 J/m² for this one", "KPrTe₂ ends, before relaxing and in one cell of its face, in KPrTe₂, KPrTe₂ at 3.5 Å", "TiTc ends, before relaxing and in one cell of its face, in Tc, Ti at 1.5 Å", "the potential has no spin, and was given La in place of Pr"], "other_endings": ["in the same DFT with TiTc ending in Ti, Tc at 1.5 Å, which ranks 0.89 J/m² behind: electron barrier 0.20 eV, hole barrier 1.41 eV, dipole +0.04 eV and work of separation 0.97 J/m², with a bare work function of 3.35 eV for TiTc and Ti–Te nearest across (its joined cell's furthest atom, of Te, moved 0.56 Å; less sure, for charge in r²SCAN's own bands)"], "bonding": "shortest distance across 2.70 Å (Tc–Te, the film's atom first); contacts within 1.17 times their covalent radii and 0.7 Å of both atoms' shortest: Tc–Te 10.0 per nm² at 2.70–3.01 Å, Tc–Pr 6.7 per nm² at 2.80–3.36 Å, Tc–K 2.2 per nm² at 3.19–3.31 Å, Ti–Te 1.1 per nm² at 3.43 Å", "structure": {"cell_A": [[9.252, 0.0, 0.0], [0.0, 9.72, 0.0], [0.0, 0.0, 48.0]], "symbols": "Te K Pr Te Te K Pr Te Te K Pr Te Te K Pr Te Te K Pr Te Te K Pr Te Te K Pr Te Te K Pr Te Te K Pr Te Te K Pr Te Te K Pr Te Te K Pr Te Te K Pr Te Te K Pr Te Ti Tc Ti Tc Ti Tc Ti Tc Ti Tc Ti Tc Ti Tc Ti Tc Ti Tc Ti Tc Ti Tc Ti Tc Ti Tc Ti Tc Ti Tc Ti Tc Ti Tc Ti Tc Ti Tc Ti Tc Ti Tc Ti Tc Ti Tc Ti Tc Ti Tc Ti Tc Ti Tc Ti Tc Ti Tc Ti Tc Ti Tc Ti Tc Ti Tc Ti Tc Ti Tc Ti Tc", "substrate_atoms": 56, "positions_from_the_learned_potential_A": [[2.32, 8.75, 7.37], [0.01, 6.1, 7.53], [0.0, 1.12, 7.77], [2.31, 3.39, 7.69], [4.63, 1.26, 10.89], [2.31, 8.35, 10.91], [2.31, 3.52, 10.92], [9.25, 5.74, 11.05], [2.31, 3.55, 14.17], [0.0, 0.91, 14.31], [0.0, 5.77, 14.31], [2.31, 8.0, 14.44], [4.63, 5.75, 17.52], [2.31, 3.11, 17.65], [2.31, 7.97, 17.65], [0.0, 0.48, 17.79], [2.31, 7.95, 20.87], [0.0, 5.32, 21.0], [0.0, 0.46, 21.0], [2.31, 2.68, 21.14], [4.63, 0.47, 24.24], [2.32, 7.53, 24.34], [2.32, 2.76, 24.33], [9.22, 4.95, 24.61], [2.3, 2.55, 27.44], [0.01, 0.04, 27.35], [0.07, 4.84, 27.96], [2.32, 7.21, 27.87], [6.94, 8.75, 7.37], [4.63, 6.1, 7.53], [4.63, 1.12, 7.77], [6.94, 3.39, 7.69], [9.25, 1.26, 10.89], [6.94, 8.35, 10.91], [6.94, 3.52, 10.92], [4.62, 5.74, 11.05], [6.94, 3.55, 14.17], [4.63, 0.91, 14.31], [4.63, 5.77, 14.31], [6.94, 8.0, 14.44], [9.25, 5.75, 17.52], [6.94, 3.11, 17.65], [6.94, 7.97, 17.65], [4.63, 0.48, 17.79], [6.94, 7.95, 20.87], [4.63, 5.32, 21.0], [4.63, 0.46, 21.0], [6.94, 2.68, 21.14], [9.25, 0.48, 24.16], [6.93, 7.54, 24.34], [6.94, 2.72, 24.4], [4.65, 4.94, 24.68], [6.96, 2.5, 27.81], [4.53, 0.06, 27.63], [4.56, 4.78, 28.04], [6.9, 7.3, 28.69], [0.72, 0.67, 40.63], [2.26, 8.77, 39.38], [0.72, 0.68, 37.74], [2.26, 8.78, 36.27], [0.72, 0.67, 34.77], [2.3, 8.79, 33.2], [0.71, 0.72, 31.87], [1.79, 8.66, 30.16], [3.8, 0.67, 40.63], [5.35, 8.77, 39.38], [3.8, 0.68, 37.74], [5.34, 8.78, 36.27], [3.79, 0.69, 34.71], [5.33, 8.79, 33.07], [3.69, 0.8, 31.57], [5.41, 8.77, 30.72], [6.89, 0.67, 40.63], [8.43, 8.77, 39.38], [6.89, 0.68, 37.74], [8.43, 8.78, 36.27], [6.88, 0.69, 34.73], [8.41, 8.78, 33.22], [6.98, 0.83, 31.64], [8.75, 8.68, 30.29], [0.72, 7.15, 40.63], [2.26, 5.53, 39.38], [0.72, 7.16, 37.74], [2.26, 5.54, 36.27], [0.71, 7.17, 34.77], [2.28, 5.5, 33.25], [0.73, 7.03, 31.83], [2.25, 5.71, 30.22], [3.8, 7.15, 40.63], [5.35, 5.53, 39.38], [3.8, 7.16, 37.74], [5.34, 5.54, 36.27], [3.79, 7.15, 34.74], [5.33, 5.52, 33.21], [3.7, 7.03, 31.68], [5.32, 5.56, 30.24], [6.89, 7.15, 40.63], [8.43, 5.53, 39.38], [6.89, 7.16, 37.74], [8.43, 5.54, 36.27], [6.89, 7.15, 34.75], [8.42, 5.5, 33.25], [6.98, 7.02, 31.75], [8.47, 5.55, 30.19], [0.72, 3.91, 40.63], [2.26, 2.29, 39.38], [0.72, 3.92, 37.74], [2.26, 2.3, 36.27], [0.71, 3.9, 34.75], [2.27, 2.3, 33.18], [0.74, 3.99, 31.76], [1.76, 2.32, 30.07], [3.8, 3.91, 40.63], [5.35, 2.29, 39.38], [3.8, 3.92, 37.74], [5.34, 2.3, 36.27], [3.8, 3.9, 34.72], [5.32, 2.29, 33.18], [3.77, 3.88, 31.62], [5.5, 2.33, 30.27], [6.89, 3.91, 40.63], [8.43, 2.29, 39.38], [6.89, 3.92, 37.74], [8.43, 2.3, 36.27], [6.87, 3.91, 34.72], [8.42, 2.32, 33.21], [6.88, 3.91, 31.64], [8.7, 2.36, 30.09]], "relaxed_positions_A": [[2.32, 8.75, 7.37], [0.01, 6.1, 7.53], [0.0, 1.12, 7.77], [2.31, 3.39, 7.69], [4.63, 1.26, 10.89], [2.31, 8.35, 10.91], [2.31, 3.52, 10.92], [9.25, 5.74, 11.05], [2.31, 3.55, 14.17], [0.0, 0.91, 14.31], [0.0, 5.77, 14.31], [2.31, 8.0, 14.44], [4.63, 5.75, 17.52], [2.31, 3.11, 17.65], [2.31, 7.97, 17.65], [0.0, 0.48, 17.79], [2.31, 7.95, 20.87], [0.0, 5.32, 21.0], [0.0, 0.46, 21.0], [2.31, 2.68, 21.14], [4.64, 0.42, 24.19], [2.32, 7.46, 24.32], [2.32, 2.67, 24.29], [9.25, 4.85, 24.6], [2.31, 2.26, 27.42], [-0.06, -0.12, 27.3], [0.21, 4.64, 27.92], [2.34, 7.11, 27.8], [6.94, 8.75, 7.37], [4.63, 6.1, 7.53], [4.63, 1.12, 7.77], [6.94, 3.39, 7.69], [9.25, 1.26, 10.89], [6.94, 8.35, 10.91], [6.94, 3.52, 10.92], [4.62, 5.74, 11.05], [6.94, 3.55, 14.17], [4.63, 0.91, 14.31], [4.63, 5.77, 14.31], [6.94, 8.0, 14.44], [9.25, 5.75, 17.52], [6.94, 3.11, 17.65], [6.94, 7.97, 17.65], [4.63, 0.48, 17.79], [6.94, 7.95, 20.87], [4.63, 5.32, 21.0], [4.63, 0.46, 21.0], [6.94, 2.68, 21.14], [9.24, 0.42, 24.12], [6.93, 7.45, 24.4], [6.94, 2.67, 24.37], [4.63, 4.84, 24.65], [7.01, 2.47, 27.68], [4.64, -0.1, 27.55], [4.41, 4.55, 28.0], [6.94, 7.16, 28.41], [0.73, 0.65, 40.6], [2.27, 8.75, 39.35], [0.73, 0.65, 37.71], [2.27, 8.75, 36.24], [0.73, 0.67, 34.74], [2.3, 8.77, 33.18], [0.71, 0.64, 31.83], [1.71, 8.53, 30.12], [3.81, 0.65, 40.6], [5.35, 8.75, 39.35], [3.81, 0.65, 37.71], [5.35, 8.75, 36.24], [3.8, 0.67, 34.67], [5.35, 8.77, 32.98], [3.74, 0.77, 31.53], [5.52, 8.67, 30.6], [6.9, 0.65, 40.6], [8.44, 8.75, 39.35], [6.9, 0.65, 37.71], [8.44, 8.75, 36.24], [6.89, 0.66, 34.7], [8.43, 8.76, 33.24], [6.97, 0.82, 31.64], [8.65, 8.57, 30.27], [0.73, 7.13, 40.6], [2.27, 5.51, 39.35], [0.73, 7.13, 37.71], [2.27, 5.51, 36.24], [0.74, 7.14, 34.77], [2.3, 5.45, 33.23], [0.76, 7.06, 31.89], [2.23, 5.72, 30.21], [3.81, 7.13, 40.6], [5.35, 5.51, 39.35], [3.81, 7.13, 37.71], [5.35, 5.51, 36.24], [3.81, 7.14, 34.72], [5.33, 5.47, 33.23], [3.72, 7.01, 31.67], [5.47, 5.7, 30.33], [6.9, 7.13, 40.6], [8.44, 5.51, 39.35], [6.9, 7.13, 37.71], [8.44, 5.51, 36.24], [6.89, 7.12, 34.76], [8.44, 5.45, 33.28], [7.0, 6.97, 31.84], [8.37, 5.73, 30.31], [0.73, 3.89, 40.6], [2.27, 2.27, 39.35], [0.73, 3.89, 37.71], [2.27, 2.27, 36.24], [0.74, 3.86, 34.72], [2.27, 2.28, 33.11], [0.73, 3.99, 31.68], [1.72, 2.24, 30.05], [3.81, 3.89, 40.6], [5.35, 2.27, 39.35], [3.81, 3.89, 37.71], [5.35, 2.27, 36.24], [3.82, 3.85, 34.67], [5.33, 2.25, 33.15], [3.82, 3.89, 31.56], [5.67, 2.3, 30.16], [6.9, 3.89, 40.6], [8.44, 2.27, 39.35], [6.9, 3.89, 37.71], [8.44, 2.27, 36.24], [6.88, 3.84, 34.71], [8.45, 2.28, 33.19], [6.89, 3.86, 31.65], [8.64, 2.29, 30.05]], "largest_force_eV_per_A": 0.048}, "run_times": ["structure search with the learned potential PET-MAD and D3 (128 atoms): 269 s on 16 vCPUs (AMD EPYC).", "r²SCAN+rVV10 potentials and edges of a bulk crystal in our DFT code (4 atoms): 7 s on 16 vCPUs (Intel Xeon).", "HSE06 band edges of a bulk crystal in our DFT code (4 atoms): 36 s on 16 vCPUs (AMD EPYC).", "r²SCAN+rVV10 relaxation of a slab in our DFT code, 5 runs (56 to 128 atoms): 72 to 883 s each on 16 vCPUs (AMD EPYC, Intel Xeon).", "r²SCAN+rVV10 single point of a slab in our DFT code, 2 runs (128 atoms): 213 to 316 s each on 60 vCPUs (AMD EPYC, Intel Xeon).", "r²SCAN+rVV10 single point of a slab in our DFT code, 3 runs (56 to 72 atoms): 97 to 304 s each on 16 vCPUs (AMD EPYC, Intel Xeon)."]}